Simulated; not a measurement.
{"series": "Single impacts of Xe at 25 eV on Si(100)-(2×1), with one Cl on each dimer atom, along the normal", "what_changes": "the aim", "about": "These values are gathered from the members' own records, and the series may have further members that aren't given here. A pair of members is compared in the methods that have both. The methods disagree on it if two put it in opposite orders, each by more than any stated margin, and it's otherwise too close to tell if one is within that margin. Signs are counted likewise. A percentage is null where the mean size is within the margin. Agreement between methods doesn't show that they're right.", "quantities": [{"quantity": "the projectile's greatest depth beneath the host's highest atom, in Å", "methods_and_checks": ["Each value is from one trajectory of a neutral atom into a slab at rest, by Born–Oppenheimer dynamics in VASP in the functional that is named. It hasn't been checked against measurements."], "members": [{"member": "a point 0.1 Å from the highest Si atom", "r²SCAN": -0.1}, {"member": "point 1 of an evenly scattered sequence", "note": "Its own record lists a doubt.", "r²SCAN": 3.53}]}, {"quantity": "the greatest kinetic energy of any of the slab's atoms, in eV", "methods_and_checks": ["Each value is from one trajectory of a neutral atom into a slab at rest, by Born–Oppenheimer dynamics in VASP in the functional that is named. It hasn't been checked against measurements."], "members": [{"member": "a point 0.1 Å from the highest Si atom", "r²SCAN": 11.66}, {"member": "point 1 of an evenly scattered sequence", "note": "Its own record lists a doubt.", "r²SCAN": 4.1}]}, {"quantity": "the potential energy at the step with the greatest force on the projectile, in eV", "methods_and_checks": ["Single points in VASP on structures from one r²SCAN trajectory for each member, counted from the slab at rest and the projectile far away. All the methods share those structures, and what an impact leaves is partly chance, so their agreement doesn't make a jump between members a trend. No such energy has been checked against a measurement."], "members": [{"member": "a point 0.1 Å from the highest Si atom", "r²SCAN": 6.43, "r²SCAN+rVV10": 6.25, "PBEsol": 5.86, "RPBE": 6.67}, {"member": "point 1 of an evenly scattered sequence", "note": "Its own record lists a doubt.", "r²SCAN": 9.38, "r²SCAN+rVV10": 9.01, "PBEsol": 8.13, "RPBE": 10.03}], "agreement": {"margin": 0.2, "all methods": {"on_each_member's_sign": {"agree": 2, "disagree": 0}, "on_each_pair's_order": {"agree": 1, "disagree": 0}}, "r²SCAN+rVV10 against r²SCAN": {"on_each_member's_sign": {"agree": 2, "disagree": 0}, "on_each_pair's_order": {"agree": 1, "disagree": 0}, "mean_difference": -0.275, "mean_absolute_difference_as_percent_of_the_mean_size": 3.5, "mean_absolute_difference_in_changes_between_members_as_percent_of_their_mean_size": 6.4}, "PBEsol against r²SCAN": {"on_each_member's_sign": {"agree": 2, "disagree": 0}, "on_each_pair's_order": {"agree": 1, "disagree": 0}, "mean_difference": -0.91, "mean_absolute_difference_as_percent_of_the_mean_size": 11.5, "mean_absolute_difference_in_changes_between_members_as_percent_of_their_mean_size": 23.1}, "RPBE against r²SCAN": {"on_each_member's_sign": {"agree": 2, "disagree": 0}, "on_each_pair's_order": {"agree": 1, "disagree": 0}, "mean_difference": 0.445, "mean_absolute_difference_as_percent_of_the_mean_size": 5.6, "mean_absolute_difference_in_changes_between_members_as_percent_of_their_mean_size": 13.9}}}, {"quantity": "the lasting energy of the relaxed slab and of all that left it, in eV", "methods_and_checks": ["Single points in VASP on structures from one r²SCAN trajectory for each member, counted from the slab at rest and the projectile far away. All the methods share those structures, and what an impact leaves is partly chance, so their agreement doesn't make a jump between members a trend. No such energy has been checked against a measurement. The periodic cells are small, which can change what leaves and the damage. Such cells were tested against much larger ones with Ar, on a learned potential. Where either cell lost an atom off its top, both lost as many in about 70%. The counts of broken bonds differed by 28% of their mean. Bonds are judged by distance."], "members": [{"member": "a point 0.1 Å from the highest Si atom", "note": "One k-point couples the damage to its periodic images, so each method's value includes +0.24 eV, by which a shifted 2×2 mesh changes r²SCAN's on the same structures.", "r²SCAN": 5.14, "r²SCAN+rVV10": 5.04, "PBEsol": 4.33, "RPBE": 5.02}, {"member": "point 1 of an evenly scattered sequence", "note": "One k-point couples the damage to its periodic images, so each method's value includes +0.77 eV, by which a shifted 2×2 mesh changes r²SCAN's on the same structures. Its own record lists a doubt.", "r²SCAN": 8.04, "r²SCAN+rVV10": 7.72, "PBEsol": 6.75, "RPBE": 8.19}], "agreement": {"margin": 0.3, "all methods": {"on_each_member's_sign": {"agree": 2, "disagree": 0}, "on_each_pair's_order": {"agree": 1, "disagree": 0}}, "r²SCAN+rVV10 against r²SCAN": {"on_each_member's_sign": {"agree": 2, "disagree": 0}, "on_each_pair's_order": {"agree": 1, "disagree": 0}, "mean_difference": -0.21, "mean_absolute_difference_as_percent_of_the_mean_size": 3.2, "mean_absolute_difference_in_changes_between_members_as_percent_of_their_mean_size": 7.6}, "PBEsol against r²SCAN": {"on_each_member's_sign": {"agree": 2, "disagree": 0}, "on_each_pair's_order": {"agree": 1, "disagree": 0}, "mean_difference": -1.05, "mean_absolute_difference_as_percent_of_the_mean_size": 15.9, "mean_absolute_difference_in_changes_between_members_as_percent_of_their_mean_size": 16.6}, "RPBE against r²SCAN": {"on_each_member's_sign": {"agree": 2, "disagree": 0}, "on_each_pair's_order": {"agree": 1, "disagree": 0}, "mean_difference": 0.015, "mean_absolute_difference_as_percent_of_the_mean_size": 2.0, "mean_absolute_difference_in_changes_between_members_as_percent_of_their_mean_size": 9.3}}}]}